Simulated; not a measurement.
{"material": "Ti3AlC2", "structure_type": "312 MAX phase", "space_group": "P6_3/mmc (194)", "method": "Plane-wave PAW DFT, on a perfect, fully ordered crystal. r²SCAN, PBEsol and RPBE each relaxed it at 0 K within its space group, and searched its primitive cell for a lower electronic or magnetic state. Each keeps its own lattice. The main method is r²SCAN, whose lattice and moments any further method takes, with no such search. Spin–orbit coupling is left out unless it's named. The values are thermal means at 295 K over the interpolated bands' Fermi surface, of both spins. ρλ is the resistivity times the mean free path if every state has the same path, and at equal specularity and reflection a lower one usually means that walls and grain boundaries cost less. Its mean is that of the mean conductivity. The ballistic conductance is per area of the named plane. Sheets are counted in the double-zone scheme where the space group sticks bands together. A separate HSE06 run did search for a lower state, and the doubts give its result. These values have no lab check of their own.", "conventional_cell_by_method": {"r²SCAN": {"a_A": 3.0691, "c_A": 18.6337}, "PBEsol": {"a_A": 3.0506, "c_A": 18.5007}, "RPBE": {"a_A": 3.0979, "c_A": 18.7956}}, "primitive_cell_in_r²SCAN": {"vectors_A": [[3.0691, 0.0, 0.0], [-1.5345, 2.6579, 0.0], [0.0, 0.0, 18.6337]], "fractional_sites": [["Ti", 0.6667, 0.3333, 0.373], ["Ti", 0.3333, 0.6667, 0.873], ["Ti", 0.3333, 0.6667, 0.627], ["Ti", 0.6667, 0.3333, 0.127], ["Ti", 0.0, 0.0, 0.5], ["Ti", 0.0, 0.0, 0.0], ["Al", 0.0, 0.0, 0.75], ["Al", 0.0, 0.0, 0.25], ["C", 0.3333, 0.6667, 0.4306], ["C", 0.6667, 0.3333, 0.9306], ["C", 0.3333, 0.6667, 0.0694], ["C", 0.6667, 0.3333, 0.5694]]}, "by_method": {"r²SCAN": {"rho_lambda_1e-16_ohm_m2": {"along a": 14.9, "along c": 65.1, "mean": 20.1}, "ballistic_conductance_1e15_S_m2": {"(0001)": 0.169, "(10-10)": 0.451, "(11-20)": 0.437, "(10-11)": 0.448, "mean over all planes": 0.373}, "area_of_both_spins_per_A2": 15.2, "mean_speed_1e5_m_s": 4.49, "states_per_eV_and_atom": 0.293}, "PBEsol": {"rho_lambda_1e-16_ohm_m2": {"along a": 14.4, "along c": 60.7, "mean": 19.3}, "ballistic_conductance_1e15_S_m2": {"(0001)": 0.176, "(10-10)": 0.47, "(11-20)": 0.456, "(10-11)": 0.466, "mean over all planes": 0.389}, "area_of_both_spins_per_A2": 15.9, "mean_speed_1e5_m_s": 4.3, "states_per_eV_and_atom": 0.309}, "RPBE": {"rho_lambda_1e-16_ohm_m2": {"along a": 14.9, "along c": 64.8, "mean": 20.1}, "ballistic_conductance_1e15_S_m2": {"(0001)": 0.168, "(10-10)": 0.452, "(11-20)": 0.438, "(10-11)": 0.448, "mean over all planes": 0.374}, "area_of_both_spins_per_A2": 15.2, "mean_speed_1e5_m_s": 4.17, "states_per_eV_and_atom": 0.322}, "r²SCAN with spin–orbit coupling": {"rho_lambda_1e-16_ohm_m2": {"along a": 15.0, "along c": 66.3, "mean": 20.2}, "ballistic_conductance_1e15_S_m2": {"(0001)": 0.168, "(10-10)": 0.45, "(11-20)": 0.436, "(10-11)": 0.447, "mean over all planes": 0.372}, "area_of_both_spins_per_A2": 15.2, "mean_speed_1e5_m_s": 4.48, "states_per_eV_and_atom": 0.293}, "LAK": {"rho_lambda_1e-16_ohm_m2": {"along a": 15.0, "along c": 67.2, "mean": 20.2}, "ballistic_conductance_1e15_S_m2": {"(0001)": 0.168, "(10-10)": 0.449, "(11-20)": 0.435, "(10-11)": 0.446, "mean over all planes": 0.371}, "area_of_both_spins_per_A2": 15.1, "mean_speed_1e5_m_s": 4.65, "states_per_eV_and_atom": 0.281}, "TASK": {"rho_lambda_1e-16_ohm_m2": {"along a": 15.0, "along c": 68.4, "mean": 20.3}, "ballistic_conductance_1e15_S_m2": {"(0001)": 0.166, "(10-10)": 0.448, "(11-20)": 0.434, "(10-11)": 0.445, "mean over all planes": 0.369}, "area_of_both_spins_per_A2": 15.1, "mean_speed_1e5_m_s": 4.77, "states_per_eV_and_atom": 0.273}, "HSE06": {"rho_lambda_1e-16_ohm_m2": {"along a": 14.9, "along c": 65.2, "mean": 20.1}, "ballistic_conductance_1e15_S_m2": {"(0001)": 0.173, "(10-10)": 0.452, "(11-20)": 0.438, "(10-11)": 0.449, "mean over all planes": 0.374}, "area_of_both_spins_per_A2": 15.2, "mean_speed_1e5_m_s": 5.43, "states_per_eV_and_atom": 0.241}}, "mean_rho_lambda": {"range_across_methods_as_percent_of_their_mean": 5.2, "over_copper's_in_the_same_functional": {"r²SCAN": 3.06, "PBEsol": 2.95, "RPBE": 2.9, "r²SCAN with spin–orbit coupling": 3.06, "LAK": 3.07, "TASK": 3.09, "HSE06": 3.05}}, "sheets_in_r²SCAN_at_0_K_with_at_least_1_percent_of_the_area": [{"copies": 1, "form": "open", "percent_of_the_area": 66.0, "mean_speed_1e5_m_s": 4.54}, {"copies": 1, "form": "open", "percent_of_the_area": 32.0, "mean_speed_1e5_m_s": 4.03}, {"copies": 6, "form": "closed, around electrons", "percent_of_the_area": 2.3, "mean_speed_1e5_m_s": 5.06}], "percent_of_the_projected_states_within_0.1_eV_of_the_Fermi_level_in_r²SCAN": {"Ti s": 1, "Ti p": 1, "Ti d": 82, "Al s": 2, "Al p": 9, "Al d": 1, "C p": 4}, "notes_on_the_results": {"doubts": ["In HSE06 the program warned of a possible lower state, with a gap or unpaired spins, though true metals can get that warning too. A search of the primitive cell found none."]}, "run_times": ["r²SCAN relaxation of the crystal, with a search for lower electronic states, in the DFT code (12 atoms): 65 s on 32 vCPUs (AMD EPYC).", "PBEsol relaxation of the crystal, with a search for lower electronic states, in the DFT code (12 atoms): 59 s on 32 vCPUs (AMD EPYC).", "RPBE relaxation of the crystal, with a search for lower electronic states, in the DFT code (12 atoms): 47 s on 32 vCPUs (AMD EPYC).", "r²SCAN Fermi surface, in the DFT code (12 atoms): 27 s on 16 vCPUs (AMD EPYC).", "PBEsol Fermi surface, in the DFT code (12 atoms): 19 s on 16 vCPUs (AMD EPYC).", "RPBE Fermi surface, in the DFT code (12 atoms): 20 s on 16 vCPUs (AMD EPYC).", "r²SCAN with spin–orbit coupling Fermi surface, in the DFT code (12 atoms): 54 s on 16 vCPUs (AMD EPYC).", "LAK Fermi surface, in the DFT code (12 atoms): 26 s on 16 vCPUs (AMD EPYC).", "TASK Fermi surface, in the DFT code (12 atoms): 27 s on 16 vCPUs (AMD EPYC).", "HSE06 Fermi surface, in the DFT code (12 atoms): 53 s on 16 vCPUs (AMD EPYC).", "HSE06 Fermi surface after a search for lower electronic states, in the DFT code (12 atoms): 551 s on 16 vCPUs (AMD EPYC)."]}